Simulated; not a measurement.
{"series": "The (001) films of NbAs (TaAs type) whose faces are the two unlike sides of one cut, with the upper ending in Nb, with O on the upper face", "what_changes": "the thickness", "about": "These values are gathered from the members' own records, and the series may have further members that aren't given here. A pair of members is compared in the methods that have both. The methods disagree on it if two put it in opposite orders, each by more than any stated margin, and it's otherwise too close to tell if one is within that margin. Signs are counted likewise. A percentage is null where the mean size is within the margin. Agreement between methods doesn't show that they're right.", "quantities": [{"quantity": "the ballistic conductance per area along [010], in 1/(fΩ m²)", "methods_and_checks": ["Plane-wave DFT in VASP, for perfect, free-standing cuts through the crystal, relaxed in r²SCAN, and scaled to each other method's lattice. The cover has one atom in each repeat of the bare film, or 8.3 per nm². It's perfectly ordered, so it changes the bands but scatters nothing. Its atoms lie 3.5 Å apart, in rows that are 3.5 Å apart and run at 0° to [010] and 90° to [100]. PBEsol+SOC has spin–orbit coupling. Sizes are nominal. The ballistic conductance counts the open channels at 300 K, and isn't a resistivity. It hasn't been checked against measurements."], "members": [{"member": "0.59 nm, of Nb2As2O", "note": "Of the bare film. It has moments in r²SCAN, unlike the bulk in these runs. r²SCAN tends to overestimate a metal's moments, so they may be too large or spurious.", "r²SCAN": 0.472, "PBEsol": 0.525, "RPBE": 0.494, "PBEsol+SOC": 0.52}, {"member": "1.18 nm, of Nb4As4O", "note": "Of the bare film. It has moments in r²SCAN, unlike the bulk in these runs. r²SCAN tends to overestimate a metal's moments, so they may be too large or spurious.", "r²SCAN": 0.305, "PBEsol": 0.351, "RPBE": 0.32, "PBEsol+SOC": 0.353}, {"member": "1.77 nm, of Nb6As6O", "note": "Of the bare film. It has moments in r²SCAN, unlike the bulk in these runs. r²SCAN tends to overestimate a metal's moments, so they may be too large or spurious.", "r²SCAN": 0.234, "PBEsol": 0.258, "RPBE": 0.238, "PBEsol+SOC": 0.254}, {"member": "2.95 nm, of Nb10As10O", "note": "Of the bare film. It has moments in r²SCAN, unlike the bulk in these runs. r²SCAN tends to overestimate a metal's moments, so they may be too large or spurious.", "r²SCAN": 0.163, "PBEsol": 0.176, "RPBE": 0.164, "PBEsol+SOC": 0.173}], "agreement": {"margin": 0.001, "all methods": {"on_each_member's_sign": {"agree": 4, "disagree": 0}, "on_each_pair's_order": {"agree": 6, "disagree": 0}}, "PBEsol against r²SCAN": {"on_each_member's_sign": {"agree": 4, "disagree": 0}, "on_each_pair's_order": {"agree": 6, "disagree": 0}, "mean_difference": 0.034, "mean_absolute_difference_as_percent_of_the_mean_size": 11.6, "mean_absolute_difference_in_changes_between_members_as_percent_of_their_mean_size": 14.2}, "RPBE against r²SCAN": {"on_each_member's_sign": {"agree": 4, "disagree": 0}, "on_each_pair's_order": {"agree": 6, "disagree": 0}, "mean_difference": 0.0105, "mean_absolute_difference_as_percent_of_the_mean_size": 3.6, "mean_absolute_difference_in_changes_between_members_as_percent_of_their_mean_size": 7.4}, "PBEsol+SOC against r²SCAN": {"on_each_member's_sign": {"agree": 4, "disagree": 0}, "on_each_pair's_order": {"agree": 6, "disagree": 0}, "mean_difference": 0.0315, "mean_absolute_difference_as_percent_of_the_mean_size": 10.7, "mean_absolute_difference_in_changes_between_members_as_percent_of_their_mean_size": 14.2}}}, {"quantity": "the ballistic conductance per area along [100], in 1/(fΩ m²)", "methods_and_checks": ["Plane-wave DFT in VASP, for perfect, free-standing cuts through the crystal, relaxed in r²SCAN, and scaled to each other method's lattice. The cover has one atom in each repeat of the bare film, or 8.3 per nm². It's perfectly ordered, so it changes the bands but scatters nothing. Its atoms lie 3.5 Å apart, in rows that are 3.5 Å apart and run at 0° to [010] and 90° to [100]. PBEsol+SOC has spin–orbit coupling. Sizes are nominal. The ballistic conductance counts the open channels at 300 K, and isn't a resistivity. It hasn't been checked against measurements."], "members": [{"member": "0.59 nm, of Nb2As2O", "note": "Of the bare film. It has moments in r²SCAN, unlike the bulk in these runs. r²SCAN tends to overestimate a metal's moments, so they may be too large or spurious.", "r²SCAN": 0.362, "PBEsol": 0.398, "RPBE": 0.376, "PBEsol+SOC": 0.399}, {"member": "1.18 nm, of Nb4As4O", "note": "Of the bare film. It has moments in r²SCAN, unlike the bulk in these runs. r²SCAN tends to overestimate a metal's moments, so they may be too large or spurious.", "r²SCAN": 0.3, "PBEsol": 0.333, "RPBE": 0.306, "PBEsol+SOC": 0.331}, {"member": "1.77 nm, of Nb6As6O", "note": "Of the bare film. It has moments in r²SCAN, unlike the bulk in these runs. r²SCAN tends to overestimate a metal's moments, so they may be too large or spurious.", "r²SCAN": 0.214, "PBEsol": 0.24, "RPBE": 0.219, "PBEsol+SOC": 0.237}, {"member": "2.95 nm, of Nb10As10O", "note": "Of the bare film. It has moments in r²SCAN, unlike the bulk in these runs. r²SCAN tends to overestimate a metal's moments, so they may be too large or spurious.", "r²SCAN": 0.164, "PBEsol": 0.184, "RPBE": 0.169, "PBEsol+SOC": 0.177}], "agreement": {"margin": 0.001, "all methods": {"on_each_member's_sign": {"agree": 4, "disagree": 0}, "on_each_pair's_order": {"agree": 6, "disagree": 0}}, "PBEsol against r²SCAN": {"on_each_member's_sign": {"agree": 4, "disagree": 0}, "on_each_pair's_order": {"agree": 6, "disagree": 0}, "mean_difference": 0.0288, "mean_absolute_difference_as_percent_of_the_mean_size": 11.1, "mean_absolute_difference_in_changes_between_members_as_percent_of_their_mean_size": 8.1}, "RPBE against r²SCAN": {"on_each_member's_sign": {"agree": 4, "disagree": 0}, "on_each_pair's_order": {"agree": 6, "disagree": 0}, "mean_difference": 0.0075, "mean_absolute_difference_as_percent_of_the_mean_size": 2.9, "mean_absolute_difference_in_changes_between_members_as_percent_of_their_mean_size": 4.1}, "PBEsol+SOC against r²SCAN": {"on_each_member's_sign": {"agree": 4, "disagree": 0}, "on_each_pair's_order": {"agree": 6, "disagree": 0}, "mean_difference": 0.026, "mean_absolute_difference_as_percent_of_the_mean_size": 10.0, "mean_absolute_difference_in_changes_between_members_as_percent_of_their_mean_size": 11.8}}}, {"quantity": "the adsorption energy over half a molecule, in eV", "methods_and_checks": ["Plane-wave DFT in VASP, for perfect, free-standing cuts through the crystal, relaxed in r²SCAN, and scaled to each other method's lattice. The cover has one atom in each repeat of the bare film, or 8.3 per nm². It's perfectly ordered, so it changes the bands but scatters nothing. Its atoms lie 3.5 Å apart, in rows that are 3.5 Å apart and run at 0° to [010] and 90° to [100]. PBEsol+SOC has spin–orbit coupling. Sizes are nominal. The ballistic conductance counts the open channels at 300 K, and isn't a resistivity. It hasn't been checked against measurements."], "members": [{"member": "0.59 nm, of Nb2As2O", "note": "Of the bare film. It has moments in r²SCAN, unlike the bulk in these runs. r²SCAN tends to overestimate a metal's moments, so they may be too large or spurious.", "r²SCAN": -4.17, "PBEsol": -4.25, "RPBE": -3.81}, {"member": "1.18 nm, of Nb4As4O", "note": "Of the bare film. It has moments in r²SCAN, unlike the bulk in these runs. r²SCAN tends to overestimate a metal's moments, so they may be too large or spurious.", "r²SCAN": -4.07, "PBEsol": -4.15, "RPBE": -3.71}, {"member": "1.77 nm, of Nb6As6O", "note": "Of the bare film. It has moments in r²SCAN, unlike the bulk in these runs. r²SCAN tends to overestimate a metal's moments, so they may be too large or spurious.", "r²SCAN": -4.07, "PBEsol": -4.14, "RPBE": -3.71}, {"member": "2.95 nm, of Nb10As10O", "note": "Of the bare film. It has moments in r²SCAN, unlike the bulk in these runs. r²SCAN tends to overestimate a metal's moments, so they may be too large or spurious.", "r²SCAN": -4.06, "PBEsol": -4.13, "RPBE": -3.7}], "agreement": {"margin": 0.03, "all methods": {"on_each_member's_sign": {"agree": 4, "disagree": 0}, "on_each_pair's_order": {"agree": 3, "disagree": 0, "too_close_to_tell": 3}}, "PBEsol against r²SCAN": {"on_each_member's_sign": {"agree": 4, "disagree": 0}, "on_each_pair's_order": {"agree": 3, "disagree": 0, "too_close_to_tell": 3}, "mean_difference": -0.075, "mean_absolute_difference_as_percent_of_the_mean_size": 1.8, "mean_absolute_difference_in_changes_between_members_as_percent_of_their_mean_size": 12.1}, "RPBE against r²SCAN": {"on_each_member's_sign": {"agree": 4, "disagree": 0}, "on_each_pair's_order": {"agree": 3, "disagree": 0, "too_close_to_tell": 3}, "mean_difference": 0.36, "mean_absolute_difference_as_percent_of_the_mean_size": 8.8, "mean_absolute_difference_in_changes_between_members_as_percent_of_their_mean_size": 0.0}}}]}